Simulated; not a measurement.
{"film": "amorphous In–Ga–Zn oxide (In:Ga:Zn = 1:4:1)", "defect": "one F in place of an O", "series": "F atoms in place of O in amorphous In–Ga–Zn oxide (In:Ga:Zn = 1:4:1), from site to site", "method": "Plane-wave PAW DFT in our DFT code, at the one k-point (¼, ¼, ¼) and at the film's own fixed lattice. r²SCAN found the structures, with the middle of a smooth cutoff at 330 eV in the searches and then at 540 eV. HSE06, DD-PBE0 and HISS are single points at those structures, at 510 eV. DD-PBE0 has 1/ε∞ = 0.294 of exact exchange, by the film's calculated ε∞, and HISS is a double range-separated hybrid. An even number of electrons was relaxed without spin, and then tested for a lower magnetic state in r²SCAN, but not in the hybrids. \"HSE06, relaxed\" is no single point, but has each structure converged again in HSE06. At each charge DFT relaxed starting structures about the site. Where a first round of those gave a form of the wanted sort, with an even number of electrons, a learned potential proposed more. The lowest form of that sort was taken, which needn't be the lowest in the cell. Where hops were searched, it then settled, step by step, into any lower minimum that it reaches with its charge kept, either over less than 0.2 eV or, if that minimum is no hop away, by a way no higher than its lowest hop. The film wasn't annealed about it. At +1 it's the ion F⁻ at the chosen O's site, or within 2.5 Å of it. At −1, r²SCAN searched for a form that traps two further electrons on metals, of which one lies within 4.2 Å of that site or of the ion. Where there is none, or the level (+1/−1) lies over the conduction edge, it's a shallow donor as far as this search shows, and any such trap is at most metastable. Its starts had the ion at or beside its site, so that form and level are for an ion that has had no time to diffuse away. Parting into a neutral vacancy and a distant ion is often lower, and is estimated apart, where both were calculated. That adds the vacancy's formation energy to that of the added ion that is its cell's lowest in r²SCAN, with no interaction or barrier. Charge 0 wasn't searched, since all three traps of one electron that we tested gave it to the band in a larger cell. A hop moves the defect by over 1.5 Å, or changes which anions are bonded to each other. It keeps its charge all the way, and in r²SCAN has a barrier back of at least 0.15 eV. Ways on which the charge leaves for a band weren't aimed at, and don't count. A move of under 2.5 Å counts only if the ion both loses a metal and gains one. Changing places with an O was hardly searched. A hop may only cross the void that it's in, and leaving that can take several times as much, so the lowest doesn't show how mobile it is. Its hops were aimed at places between the film's atoms. Most leave its own site vacant, though an O may move in. Those by way of a second vacancy, which may be far lower, weren't searched. A hop's barrier is r²SCAN's highest saddle over the start, with no zero-point energy or correction for images. Where it has several, those within 0.1 eV of that one were tested too, and some lower ones, as where its prefactor is large. Its rate adds the waiting time over any of them that lengthens the wait by a quarter or more in some method. An untested one may still be the slowest. A rate is along that one way, and counts no time in any minimum but the start. A hop's end may fall further. A single hop may be undone, so these aren't the activation energies of diffusion. Climbing-image nudged elastic bands (NEBs) ran towards the likeliest neighbouring minima. A saddle was sought at each hump, and any that converged was relaxed down both sides, until saddles, or NEBs with no hump, joined the two ends, or a few rounds had run. The lowest hops found are given, with each sort of end in turn. Rates are from harmonic transition-state theory with quantum modes and no thermal expansion, times Skodje and Truhlar's tunnelling factor for a parabolic barrier. A prefactor is one saddle's rate divided by exp(−barrier/kT), so it includes the zero-point energy, which the barrier leaves out. Every method's rate has r²SCAN's prefactor, in which any other mode within 15 cm⁻¹ of zero counts as 15. The modes are the whole cell's, at the lower cutoff. Structures and charges are r²SCAN's. A way that was still unjoined after a few rounds of NEBs was dropped, unless those put it under every joined hop, in which case more were run. In, Ga and Zn count as bonded to O, F or N within 2.65, 2.35 and 2.5 Å, and to Cl within 0.35 more. Two anions are bonded within 2.1 Å, or 2.3 with Cl. A metal's count of O leaves out an added O₂. Its bond to O is broken or made if it passes that length by 0.15 Å on both sides.", "film's_making": "The film is modelled by 8 cubic, periodic and stoichiometric cells of 174 atoms, with no surface and no hydrogen of their own. A learned potential cooled each from a melt, at 10 K/ps from 1,900 to 700 K, at no pressure. r²SCAN relaxed the cells to zero pressure, though a cube keeps a shear stress of about 1 GPa, and aged them: it put a vacancy (neutral, and +2) or a proton at each O, or a hydride beside each metal atom, relaxed, undid that and relaxed again, and kept any form that was over 0.04 eV lower with no O–O or metal–metal bond. A wider search can still find lower ones. A sputtered or ALD film isn't made so, and its structure may differ.", "known_errors": "At 14 sites of seven such defects in two compositions, r²SCAN's search was repeated with about twice the starts and paths. Two, of F and Cl in an O's place, found lower starts and hadn't ended. Of the others' 14 lowest barriers, eight stayed within 0.05 eV, and six fell, by 3 to 23%, so a lower hop is often missed. Converged again in cells four times as large, in r²SCAN at the lower cutoff, 13 barriers moved by 0.06 eV (root mean square; 4% of their mean), and one of them by about 20%. Another, which moves 26 atoms, didn't converge there. At the same structures, 94 r²SCAN barriers, none of them O₂'s, differed in VASP by 0.05 eV (root mean square; 4% of their mean), and the oxide ion's by 9%. Against the RPA at the same structures, 131 barriers of F, Cl, N₂ and the oxide ion differed by 8% in r²SCAN, 4% in HSE06, 5% in DD-PBE0 and 14% in HISS (root mean squares, over their mean of 1.3 eV). These defects' prefactors weren't tested, and nor was the harmonic approximation.", "lab_check": "We know of no measured barrier or rate that is surely this defect's, so these values are unchecked.", "cell": {"atoms": "In12 Ga48 Zn12 O102", "side_Å": 12.95, "film's_density_g/cm³": 5.53}, "site": "cell 3, site 134 (InGaZn), an O that was chosen at random, apart from its cell's others", "charges": [{"charge": "+1", "start": {"it_is": "a fluoride ion", "its_anions": [{"atom": "F", "its_metals_(and_how_many_O_each_has)": "Ga at 2.00 Å (4 O), Zn at 2.01 Å (4 O)", "Bader_charge_e": -0.8}]}, "search": "18 relaxations at neighbouring places, 16 NEBs and 17 saddles, some of which may be the same", "hops": [{"hop": "F moves to another place", "its_move_Å": 3.53, "its_metals": {"kept": "none", "lost": "GaZn", "gained": "Ga2Zn"}, "from_its_site_at_the_start_and_the_end_Å": [0.3, 3.6], "an_O_ends_within_1_Å_of_where_it_was": false, "saddles_on_the_way": 1, "film's_change": {"furthest_move": "F by 3.53 Å", "move_over_0.5_Å": "1 F, 2 O and 1 In", "bonds_broken": "2 In–O and 2 Zn–O", "bonds_made": "1 In–O and 1 Zn–O"}, "saddle": {"its_unstable_mode_moves_most": "F", "its_anions": [{"atom": "F", "its_metals_(and_how_many_O_each_has)": "Ga at 2.02 Å (4 O), Zn at 2.10 Å (4 O), Zn at 2.42 Å (4 O)", "Bader_charge_e": -0.81}], "atoms_within_3.5_Å_of_the_moving_F_xyz": "F 0.00 0.00 0.00; Ga -1.05 -0.51 1.65; Zn -0.77 1.82 -0.69; O -2.21 0.64 0.63; Zn 2.23 0.31 -0.88; O 0.68 -1.25 1.98; O 0.70 1.32 -1.99; O 1.52 -1.43 -1.65; Ga 0.31 -0.38 -2.62; Ga 1.77 0.22 2.26; O 2.80 0.72 0.85; Zn -3.19 -0.66 -0.46; O 0.06 3.36 0.23; O -1.45 -0.20 -3.17", "imaginary_wavenumber_cm⁻¹": 100}, "end": {"it_is": "a fluoride ion", "its_anions": [{"atom": "F", "its_metals_(and_how_many_O_each_has)": "Ga at 2.01 Å (4 O), Ga at 2.06 Å (4 O), Zn at 2.17 Å (4 O)", "Bader_charge_e": -0.8}]}, "end_over_the_start_eV": {"r²SCAN": 1.6, "HSE06": 1.62, "DD-PBE0": 1.62, "HISS": 1.67, "HSE06, relaxed": 1.61}, "barrier_eV": {"r²SCAN": 2.05, "HSE06": 2.04, "DD-PBE0": 2.03, "HISS": 2.08, "HSE06, relaxed": 1.96}, "barrier's_range_across_methods": {"eV": 0.12, "percent_of_their_mean": 6}, "zero-point_change_eV": 0.02, "rates": {"100 °C": {"prefactor_THz": 28.0, "log10_of_the_rate_per_second": {"r²SCAN": -14.2, "HSE06": -14.1, "DD-PBE0": -14.0, "HISS": -14.7, "HSE06, relaxed": -13.0}, "range_in_decades": 1.6}, "250 °C": {"prefactor_THz": 34.0, "log10_of_the_rate_per_second": {"r²SCAN": -6.2, "HSE06": -6.1, "DD-PBE0": -6.0, "HISS": -6.5, "HSE06, relaxed": -5.4}, "range_in_decades": 1.2}, "400 °C": {"prefactor_THz": 37.0, "log10_of_the_rate_per_second": {"r²SCAN": -1.7, "HSE06": -1.7, "DD-PBE0": -1.6, "HISS": -2.0, "HSE06, relaxed": -1.1}, "range_in_decades": 0.9}}}], "barriers_of_the_other_hops_that_were_found,_in_r²SCAN_at_the_lower_cutoff_eV": [2.41, 2.45, 2.47, 3.3]}], "note_on_the_runs": "A run of rough relaxations has up to four, with the time of all and the steps of the longest.", "run_times": ["rough r²SCAN relaxations of a search, in our DFT code, 5 runs (174 atoms): 446 to 896 s each on 4 vCPUs (AMD EPYC, Intel Xeon).", "rough r²SCAN bands, with their saddles and descents, in our DFT code, 16 runs (174 atoms): 426 to 6,113 s each on 4 vCPUs (AMD EPYC, AMD EPYC 9755, Intel Xeon).", "r²SCAN saddle search and single point, in our DFT code (174 atoms): 334 s on 8 vCPUs (Intel Xeon 6975P-C).", "single points in HSE06, DD-PBE0, HISS, with the search for lower states, in our DFT code, 2 runs (174 atoms): 40 to 46 s each on one H100.", "HSE06 saddle search and single point, in our DFT code (174 atoms): 90 s on one H100.", "r²SCAN relaxation and single point, in our DFT code (174 atoms): 320 s on 8 vCPUs (AMD EPYC 9755).", "HSE06 relaxation and single point, in our DFT code (174 atoms): 24 s on one H100.", "the whole cell's rough r²SCAN force constants, by finite differences, in our DFT code, 2 runs (174 atoms): 218 to 220 s each on one H100."]}